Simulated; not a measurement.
{"material": "P6₃/mmc Tc(10-10) on Pca2₁ CoAsS(010)", "family": "metals on semiconductors and insulators", "design": {"substrate": "CoAsS", "film": "Tc", "fit": 1}, "method": "One abrupt interface between two stoichiometric slabs in vacuum, at 0 K, with the film strained to the substrate. Indices are on the axes of each space group's standard setting. Each crystal was relaxed beforehand in r²SCAN+rVV10 in VASP. The learned potential PET-MAD ranked its faces and endings, and with D3 chose the arrangement, and but for magnetic metals and some other magnets set the film's thinning and inner displacements and each slab's far face, which DFT holds as they are. r²SCAN+rVV10 in our DFT code (PAW, 480 eV, dipole correction) relaxed up to 6 Å on each side of the interface, and the same atoms of each slab alone, for up to three pairs of endings. The values are those of the pair with the highest work of separation less the cost of its two cuts, which is the potential's less what the bare slabs gain in DFT. Band edges are those of the unstrained bulk crystals in HSE06, plus any spin–orbit shift from r²SCAN in VASP, lined up by the atoms' potentials in each slab's middle, and followed to the interface along any field there.", "check_against_measurements": {"summary": "The barriers were compared with published measurements on 249 pairs, whatever face was measured and with a pair's two barriers related by its measured gap, and were 0.45 eV off for electrons and 0.53 for holes (root mean square), with the largest misses on wide gaps. Their differences between two substrates under one metal beat predicting none, though for electrons only narrowly without the gaps of over 5 eV, but those between two metals on one substrate didn't: they were 0.44 eV off against 0.38, though 70% of those measured at 0.2 eV or more had the right sign. The works were compared with those of 62 pairs, mostly from liquid drops on ceramics or glass and then raised by 28% (the median by which the solid metals' calculated surface energies exceed their liquids' measured surface tensions), and were 0.76 J/m² too high on average, most of all on nitrides, SiC and diamond, and their differences were worse than predicting none (1.04 against 0.54 J/m²). The dipole is unchecked. Where two metals' barriers were calculated to differ by 0.65 eV or more, the measured difference was typically a third of that, so a ranking of metals is the calculation's, and may not hold in real contacts. The 25 electron barriers that were calculated at 0.6 eV or less, with 1.5 eV or more for holes, were 0.5 eV too low on average. About a fifth of the library was added after this comparison: most of its magnets, ordered alloys and semimetals, every crystal of over 24 atoms, and those with Pr, Nd or a noble gas. Eleven electron barriers with those metals, seven of them Cr's, were then 0.77 eV off, or 0.43 without Cr on BN, which was 2.2 eV too low. Three more were stopped unfinished.", "properties": {"electron barrier": {"bar": "missed, with an error in a change of substrate of 0.63 eV, against a bar of 0.40 and 1.31 for predicting no change", "least_change_taken_as_resolved": "0.65 eV"}, "hole barrier": {"bar": "missed, with an error in a change of substrate of 0.80 eV, against a bar of 0.40 and 1.71 for predicting no change", "least_change_taken_as_resolved": "0.8 eV"}}, "failed": {"a barrier's change between two metals on one substrate": "an error of 0.44 eV, against a bar of 0.40 and 0.38 for predicting no change", "work of separation": "an error in a change of 1.04 J/m², against a bar of 0.45 and 0.54 for predicting no change"}}, "known_limit": "Against measurements of liquid metals on crystals with a gap, this method's works of separation did worse than predicting no change. They are those of ideal, clean faces, and can be many times the measured ones, above all on diamond, SiC and nitrides.", "warnings": ["Nothing tests how far the two crystals would react in time, or whether this interface could be grown. Other faces, endings or oxygen contents can give very different values."], "substrate": {"formula": "CoAsS", "space_group": "Pca2_1", "lattice_lengths_A": [5.544, 5.55, 5.539], "face": "(010)", "cells_in_the_ending": 1, "outer_planes_before_relaxing": "S₂, Co₂ at 0.6 Å, As₂ at 1.3 Å, As₂ at 2.8 Å", "on_the_relaxed_bare_face": "each element's outermost atom lies at a depth of 0.0 Å for S, 0.7 Å for Co and 1.2 Å for As", "hse06_gap_eV": 1.78, "r2scan_rvv10_gap_without_spin_orbit_coupling_eV": 1.12, "spin_orbit_coupling_included": true, "bare_ionisation_energy_eV": 6.12, "bare_electron_affinity_eV": 4.33}, "film": {"formula": "Tc", "space_group": "P6_3/mmc", "lattice_lengths_A": [2.733, 2.733, 4.377], "face": "(10-10)", "cells_in_the_ending": 1, "outer_planes_before_relaxing": "Tc, Tc at 0.8 Å, Tc at 2.4 Å", "note": "The lattice lengths are the unstrained crystal's, and the bare levels the strained film's.", "bare_work_function_eV": 4.61}, "fit": "8 cells of Tc(10-10) on 3 of CoAsS(010), with [1-210] along [001], in 92.1 Å² and 224 atoms; the film is strained by +1.3% and −5.0% in the plane and +2.2% along its normal", "values": {"electron_barrier_eV": 0.69, "hole_barrier_eV": 1.09, "work_of_separation_J_per_m2": 2.96, "shortest_distance_across_A": 2.34, "interface_dipole_eV": -0.42}, "standard_errors": {}, "definitions": {"electron_barrier_eV": "The substrate's conduction edge less the Fermi level.", "hole_barrier_eV": "The Fermi level less the substrate's valence edge.", "work_of_separation_J_per_m2": "The energy to part the interface into two relaxed slabs, with the film still strained.", "shortest_distance_across_A": "The shortest distance between an atom of the substrate and one of the film.", "interface_dipole_eV": "How far joining raises the film's levels against the substrate's, from where a common vacuum level puts them."}, "search": ["the learned potential PET-MAD, with D3's dispersion, relaxed 32 placings, and has a work of separation of 3.18 J/m² for this one", "CoAsS ends, before relaxing and in one cell of its face, in S₂, Co₂ at 0.6 Å, As₂ at 1.3 Å, As₂ at 2.8 Å", "Tc ends, before relaxing and in one cell of its face, in Tc, Tc at 0.8 Å, Tc at 2.4 Å"], "other_endings": [], "bonding": "shortest distance across 2.34 Å (Tc–S, the film's atom first); contacts within 1.17 times their covalent radii and 0.7 Å of both atoms' shortest: Tc–S 17.4 per nm² at 2.34–2.65 Å, Tc–Co 13.0 per nm² at 2.50–3.02 Å, Tc–As 2.2 per nm² at 2.65 Å", "structure": {"cell_A": [[5.539, 0.0, 0.0], [0.0, 16.632, 0.0], [0.0, 0.0, 46.08]], "symbols": "S S Co Co As As As As Co Co S S S S Co Co As As As As Co Co S S S S Co Co As As As As Co Co S S S S Co Co As As As As Co Co S S S S Co Co As As As As Co Co S S S S Co Co As As As As Co Co S S S S Co Co As As As As Co Co S S S S Co Co As As As As Co Co S S S S Co Co As As As As Co Co S S S S Co Co As As As As Co Co S S S S Co Co As As As As Co Co S S S S Co Co As As As As Co Co S S Tc Tc Tc Tc Tc Tc Tc Tc Tc Tc Tc Tc Tc Tc Tc Tc Tc Tc Tc Tc Tc Tc Tc Tc Tc Tc Tc Tc Tc Tc Tc Tc Tc Tc Tc Tc Tc Tc Tc Tc Tc Tc Tc Tc Tc Tc Tc Tc Tc Tc Tc Tc Tc Tc Tc Tc Tc Tc Tc Tc Tc Tc Tc Tc Tc Tc Tc Tc Tc Tc Tc Tc Tc Tc Tc Tc Tc Tc Tc Tc", "substrate_atoms": 144, "positions_from_the_learned_potential_A": [[3.51, 4.84, 6.75], [0.74, 3.47, 6.75], [5.51, 5.44, 7.43], [2.74, 2.87, 7.43], [2.1, 0.67, 7.94], [4.87, 2.1, 7.94], [4.87, 4.87, 9.5], [2.1, 3.44, 9.5], [2.76, 0.04, 10.2], [5.53, 2.73, 10.2], [0.68, 0.66, 10.79], [3.45, 2.11, 10.79], [3.44, 4.89, 12.24], [0.67, 3.43, 12.24], [0.0, 5.52, 12.85], [2.77, 2.8, 12.85], [2.12, 0.66, 13.57], [4.89, 2.11, 13.57], [4.89, 4.88, 15.02], [2.12, 3.44, 15.02], [2.77, 0.03, 15.73], [0.0, 2.74, 15.73], [0.67, 0.65, 16.34], [3.44, 2.12, 16.34], [3.44, 4.89, 17.79], [0.67, 3.43, 17.79], [0.0, 5.52, 18.4], [2.77, 2.8, 18.4], [2.12, 0.66, 19.12], [4.89, 2.11, 19.12], [4.89, 4.88, 20.57], [2.12, 3.44, 20.57], [2.77, 0.03, 21.28], [0.0, 2.74, 21.28], [0.67, 0.65, 21.89], [3.44, 2.12, 21.89], [3.43, 4.89, 23.35], [0.66, 3.43, 23.33], [5.53, 5.5, 23.97], [2.77, 2.81, 23.96], [2.12, 0.67, 24.65], [4.89, 2.1, 24.65], [4.81, 4.8, 26.17], [2.03, 3.52, 26.12], [2.78, 0.03, 26.77], [0.01, 2.74, 26.77], [0.79, 0.76, 27.49], [3.56, 2.01, 27.49], [3.51, 10.38, 6.75], [0.74, 9.02, 6.75], [5.51, 10.98, 7.43], [2.74, 8.42, 7.43], [2.1, 6.22, 7.94], [4.87, 7.64, 7.94], [4.87, 10.41, 9.5], [2.1, 8.99, 9.5], [2.76, 5.59, 10.2], [5.53, 8.27, 10.2], [0.68, 6.21, 10.79], [3.45, 7.65, 10.79], [3.44, 10.43, 12.24], [0.67, 8.97, 12.24], [0.0, 11.06, 12.85], [2.77, 8.34, 12.85], [2.12, 6.21, 13.57], [4.89, 7.65, 13.57], [4.89, 10.42, 15.02], [2.12, 8.98, 15.02], [2.77, 5.57, 15.73], [0.0, 8.29, 15.73], [0.67, 6.2, 16.34], [3.44, 7.66, 16.34], [3.44, 10.43, 17.79], [0.67, 8.97, 17.79], [0.0, 11.06, 18.4], [2.77, 8.34, 18.4], [2.12, 6.21, 19.12], [4.89, 7.65, 19.12], [4.89, 10.42, 20.57], [2.12, 8.98, 20.57], [2.77, 5.57, 21.28], [0.0, 8.29, 21.28], [0.67, 6.2, 21.89], [3.44, 7.66, 21.89], [3.46, 10.43, 23.32], [0.69, 8.98, 23.32], [0.01, 11.05, 23.94], [2.78, 8.36, 23.94], [2.1, 6.21, 24.66], [4.92, 7.65, 24.61], [4.87, 10.34, 26.12], [2.1, 9.06, 26.11], [2.74, 5.56, 26.85], [0.05, 8.25, 26.77], [0.72, 6.24, 27.49], [3.54, 7.54, 27.17], [3.51, 15.93, 6.75], [0.74, 14.56, 6.75], [5.51, 16.53, 7.43], [2.74, 13.96, 7.43], [2.1, 11.76, 7.94], [4.87, 13.18, 7.94], [4.87, 15.96, 9.5], [2.1, 14.53, 9.5], [2.76, 11.13, 10.2], [5.53, 13.81, 10.2], [0.68, 11.75, 10.79], [3.45, 13.2, 10.79], [3.44, 15.98, 12.24], [0.67, 14.51, 12.24], [0.0, 16.6, 12.85], [2.77, 13.89, 12.85], [2.12, 11.75, 13.57], [4.89, 13.2, 13.57], [4.89, 15.97, 15.02], [2.12, 14.52, 15.02], [2.77, 11.12, 15.73], [0.0, 13.83, 15.73], [0.67, 11.74, 16.34], [3.44, 13.21, 16.34], [3.44, 15.98, 17.79], [0.67, 14.51, 17.79], [0.0, 16.6, 18.4], [2.77, 13.89, 18.4], [2.12, 11.75, 19.12], [4.89, 13.2, 19.12], [4.89, 15.97, 20.57], [2.12, 14.52, 20.57], [2.77, 11.12, 21.28], [0.0, 13.83, 21.28], [0.67, 11.74, 21.89], [3.44, 13.21, 21.89], [3.43, 15.98, 23.33], [0.66, 14.51, 23.35], [5.54, 16.59, 23.96], [2.76, 13.91, 23.96], [2.15, 11.76, 24.61], [4.87, 13.2, 24.66], [4.8, 15.89, 26.13], [2.04, 14.6, 26.17], [2.82, 11.15, 26.76], [5.51, 13.85, 26.85], [0.78, 11.86, 27.17], [3.49, 13.17, 27.49], [3.34, 9.7, 39.33], [1.96, 11.78, 38.6], [1.96, 9.7, 37.05], [0.57, 11.78, 36.21], [3.34, 9.7, 34.6], [1.95, 11.8, 33.81], [1.96, 9.72, 32.21], [0.54, 11.79, 31.38], [3.34, 9.75, 29.91], [1.97, 11.75, 29.15], [3.34, 5.54, 39.33], [1.96, 7.62, 38.6], [1.96, 5.54, 37.05], [0.57, 7.62, 36.21], [3.34, 5.54, 34.6], [1.96, 7.62, 33.82], [1.96, 5.51, 32.19], [0.59, 7.6, 31.49], [3.3, 5.5, 29.81], [1.99, 7.73, 28.94], [3.34, 1.38, 39.33], [1.96, 3.46, 38.6], [1.96, 1.38, 37.05], [0.57, 3.46, 36.21], [3.34, 1.39, 34.6], [1.96, 3.45, 33.78], [1.94, 1.37, 32.15], [0.58, 3.46, 31.27], [3.37, 1.42, 29.8], [1.99, 3.47, 28.72], [3.34, 13.86, 39.33], [1.96, 15.94, 38.6], [1.96, 13.86, 37.05], [0.57, 15.94, 36.21], [3.34, 13.86, 34.6], [1.96, 15.94, 33.77], [1.96, 13.87, 32.15], [0.56, 15.95, 31.37], [3.36, 13.8, 29.82], [1.99, 15.85, 29.02], [0.57, 9.7, 39.33], [4.73, 11.78, 38.6], [4.73, 9.7, 37.05], [3.34, 11.78, 36.21], [0.57, 9.7, 34.6], [4.73, 11.78, 33.82], [4.73, 9.68, 32.21], [3.36, 11.8, 31.49], [0.57, 9.65, 29.91], [4.76, 11.68, 28.94], [0.57, 5.54, 39.33], [4.73, 7.62, 38.6], [4.73, 5.54, 37.05], [3.34, 7.62, 36.21], [0.57, 5.54, 34.6], [4.72, 7.61, 33.81], [4.72, 5.53, 32.15], [3.31, 7.61, 31.38], [0.59, 5.59, 29.82], [4.74, 7.64, 29.15], [0.57, 1.38, 39.33], [4.73, 3.46, 38.6], [4.73, 1.38, 37.05], [3.34, 3.46, 36.21], [0.57, 1.39, 34.6], [4.73, 3.47, 33.77], [4.72, 1.39, 32.15], [3.32, 3.45, 31.37], [0.6, 1.35, 29.8], [4.76, 3.55, 29.03], [0.57, 13.86, 39.33], [4.73, 15.94, 38.6], [4.73, 13.86, 37.05], [3.34, 15.94, 36.21], [0.57, 13.86, 34.6], [4.73, 15.95, 33.78], [4.73, 13.89, 32.19], [3.35, 15.94, 31.28], [0.53, 13.9, 29.81], [4.76, 15.93, 28.72]], "relaxed_positions_A": [[3.51, 4.84, 6.75], [0.74, 3.47, 6.75], [5.51, 5.44, 7.43], [2.74, 2.87, 7.43], [2.1, 0.67, 7.94], [4.87, 2.1, 7.94], [4.87, 4.87, 9.5], [2.1, 3.44, 9.5], [2.76, 0.04, 10.2], [5.53, 2.73, 10.2], [0.68, 0.66, 10.79], [3.45, 2.11, 10.79], [3.44, 4.89, 12.24], [0.67, 3.43, 12.24], [0.0, 5.52, 12.85], [2.77, 2.8, 12.85], [2.12, 0.66, 13.57], [4.89, 2.11, 13.57], [4.89, 4.88, 15.02], [2.12, 3.44, 15.02], [2.77, 0.03, 15.73], [0.0, 2.74, 15.73], [0.67, 0.65, 16.34], [3.44, 2.12, 16.34], [3.44, 4.89, 17.79], [0.67, 3.43, 17.79], [0.0, 5.52, 18.4], [2.77, 2.8, 18.4], [2.12, 0.66, 19.12], [4.89, 2.11, 19.12], [4.89, 4.88, 20.57], [2.12, 3.44, 20.57], [2.77, 0.03, 21.28], [0.0, 2.74, 21.28], [0.67, 0.65, 21.89], [3.44, 2.12, 21.89], [3.44, 4.89, 23.35], [0.67, 3.42, 23.34], [5.53, 5.51, 23.96], [2.78, 2.8, 23.97], [2.13, 0.67, 24.67], [4.9, 2.1, 24.67], [4.85, 4.84, 26.17], [2.08, 3.51, 26.18], [2.81, -0.0, 26.81], [0.04, 2.77, 26.81], [0.79, 0.75, 27.51], [3.56, 2.02, 27.51], [3.51, 10.38, 6.75], [0.74, 9.02, 6.75], [5.51, 10.98, 7.43], [2.74, 8.42, 7.43], [2.1, 6.22, 7.94], [4.87, 7.64, 7.94], [4.87, 10.41, 9.5], [2.1, 8.99, 9.5], [2.76, 5.59, 10.2], [5.53, 8.27, 10.2], [0.68, 6.21, 10.79], [3.45, 7.65, 10.79], [3.44, 10.43, 12.24], [0.67, 8.97, 12.24], [0.0, 11.06, 12.85], [2.77, 8.34, 12.85], [2.12, 6.21, 13.57], [4.89, 7.65, 13.57], [4.89, 10.42, 15.02], [2.12, 8.98, 15.02], [2.77, 5.57, 15.73], [0.0, 8.29, 15.73], [0.67, 6.2, 16.34], [3.44, 7.66, 16.34], [3.44, 10.43, 17.79], [0.67, 8.97, 17.79], [0.0, 11.06, 18.4], [2.77, 8.34, 18.4], [2.12, 6.21, 19.12], [4.89, 7.65, 19.12], [4.89, 10.42, 20.57], [2.12, 8.98, 20.57], [2.77, 5.57, 21.28], [0.0, 8.29, 21.28], [0.67, 6.2, 21.89], [3.44, 7.66, 21.89], [3.45, 10.43, 23.32], [0.68, 8.97, 23.32], [0.01, 11.05, 23.93], [2.78, 8.35, 23.93], [2.1, 6.21, 24.67], [4.91, 7.64, 24.62], [4.89, 10.36, 26.12], [2.12, 9.05, 26.12], [2.77, 5.59, 26.87], [0.06, 8.27, 26.78], [0.74, 6.23, 27.48], [3.54, 7.59, 27.2], [3.51, 15.93, 6.75], [0.74, 14.56, 6.75], [5.51, 16.53, 7.43], [2.74, 13.96, 7.43], [2.1, 11.76, 7.94], [4.87, 13.18, 7.94], [4.87, 15.96, 9.5], [2.1, 14.53, 9.5], [2.76, 11.13, 10.2], [5.53, 13.81, 10.2], [0.68, 11.75, 10.79], [3.45, 13.2, 10.79], [3.44, 15.98, 12.24], [0.67, 14.51, 12.24], [0.0, 16.6, 12.85], [2.77, 13.89, 12.85], [2.12, 11.75, 13.57], [4.89, 13.2, 13.57], [4.89, 15.97, 15.02], [2.12, 14.52, 15.02], [2.77, 11.12, 15.73], [0.0, 13.83, 15.73], [0.67, 11.74, 16.34], [3.44, 13.21, 16.34], [3.44, 15.98, 17.79], [0.67, 14.51, 17.79], [0.0, 16.6, 18.4], [2.77, 13.89, 18.4], [2.12, 11.75, 19.12], [4.89, 13.2, 19.12], [4.89, 15.97, 20.57], [2.12, 14.52, 20.57], [2.77, 11.12, 21.28], [0.0, 13.83, 21.28], [0.67, 11.74, 21.89], [3.44, 13.21, 21.89], [3.44, 15.98, 23.34], [0.67, 14.51, 23.35], [5.55, 16.6, 23.97], [2.76, 13.9, 23.96], [2.14, 11.76, 24.62], [4.87, 13.2, 24.67], [4.85, 15.9, 26.18], [2.08, 14.56, 26.17], [2.83, 11.14, 26.78], [5.54, 13.82, 26.87], [0.77, 11.82, 27.2], [3.51, 13.18, 27.48], [3.38, 9.7, 39.32], [2.0, 11.78, 38.59], [2.0, 9.7, 37.04], [0.61, 11.78, 36.2], [3.38, 9.7, 34.58], [2.0, 11.79, 33.84], [2.01, 9.71, 32.2], [0.61, 11.78, 31.4], [3.41, 9.74, 29.89], [2.03, 11.76, 29.17], [3.38, 5.54, 39.32], [2.0, 7.62, 38.59], [2.0, 5.54, 37.04], [0.61, 7.62, 36.2], [3.38, 5.54, 34.58], [2.0, 7.62, 33.83], [1.99, 5.53, 32.19], [0.63, 7.61, 31.49], [3.33, 5.52, 29.84], [2.02, 7.68, 29.0], [3.38, 1.38, 39.32], [2.0, 3.46, 38.59], [2.0, 1.38, 37.04], [0.61, 3.46, 36.2], [3.38, 1.39, 34.58], [1.99, 3.46, 33.77], [1.98, 1.38, 32.17], [0.61, 3.46, 31.28], [3.41, 1.41, 29.82], [2.03, 3.48, 28.83], [3.38, 13.86, 39.32], [2.0, 15.94, 38.59], [2.0, 13.86, 37.04], [0.61, 15.94, 36.2], [3.38, 13.86, 34.58], [1.98, 15.95, 33.78], [2.0, 13.88, 32.19], [0.6, 15.94, 31.38], [3.34, 13.83, 29.83], [1.99, 15.84, 29.04], [0.61, 9.7, 39.32], [4.76, 11.78, 38.59], [4.77, 9.7, 37.04], [3.38, 11.78, 36.2], [0.61, 9.7, 34.58], [4.77, 11.78, 33.83], [4.78, 9.69, 32.2], [3.4, 11.79, 31.49], [0.65, 9.66, 29.89], [4.79, 11.73, 29.0], [0.61, 5.54, 39.32], [4.76, 7.62, 38.59], [4.77, 5.54, 37.04], [3.38, 7.62, 36.2], [0.61, 5.54, 34.58], [4.77, 7.61, 33.84], [4.76, 5.52, 32.19], [3.38, 7.62, 31.4], [0.57, 5.58, 29.83], [4.8, 7.64, 29.17], [0.61, 1.38, 39.32], [4.76, 3.46, 38.59], [4.77, 1.38, 37.04], [3.38, 3.46, 36.2], [0.61, 1.39, 34.58], [4.75, 3.45, 33.78], [4.75, 1.39, 32.17], [3.37, 3.46, 31.38], [0.64, 1.36, 29.82], [4.76, 3.56, 29.04], [0.61, 13.86, 39.32], [4.76, 15.94, 38.59], [4.77, 13.86, 37.04], [3.38, 15.94, 36.2], [0.61, 13.86, 34.58], [4.76, 15.95, 33.77], [4.76, 13.88, 32.19], [3.38, 15.95, 31.28], [0.56, 13.88, 29.84], [4.8, 15.92, 28.83]], "largest_force_eV_per_A": 0.041}, "run_times": ["structure search with the learned potential PET-MAD and D3 (224 atoms): 288 s on 16 vCPUs (AMD EPYC).", "r²SCAN+rVV10 potentials and edges of a bulk crystal in our DFT code (12 atoms): 11 s on 16 vCPUs (Intel Xeon).", "HSE06 band edges of a bulk crystal in our DFT code (12 atoms): 16 s on 16 vCPUs (AMD EPYC).", "r²SCAN+rVV10 relaxation of a slab in our DFT code, 3 runs (80 to 224 atoms): 266 to 3,259 s each on 16 vCPUs (Intel Xeon).", "r²SCAN+rVV10 single point of a slab in our DFT code (224 atoms): 632 s on 60 vCPUs (Intel Xeon).", "r²SCAN+rVV10 single point of a slab in our DFT code, 2 runs (80 to 144 atoms): 211 to 498 s each on 16 vCPUs (Intel Xeon)."]}